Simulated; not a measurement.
{"series": "Substitutional Rh at the basal ⟨a⟩ edge dislocation in hcp elements", "what_changes": "the host", "about": "These values are gathered from the members' own records, and the series may have further members that aren't given here. A pair of members is compared in the methods that have both. The methods disagree on it if two put it in opposite orders, each by more than any stated margin, and it's otherwise too close to tell if one is within that margin. Signs are counted likewise. A percentage is null where the mean size is within the margin. Agreement between methods doesn't show that they're right.", "quantities": [{"quantity": "the binding energy at the best place found, in eV (positive for attraction)", "methods_and_checks": ["Plane-wave PAW DFT, on periodic arrays of dislocations 1 to 4 nm apart. PBEsol relaxed the structures, or RPBE those of Fe, Co and Ni, and the other methods are single points. This kind of calculation narrowly missed its check against measurements. r²SCAN gave 9 of 13 bindings within a factor of 1.5 (median error 18%), while H in Al, N in Fe, O in Ta and Ag in Al were 36 to 70% too weak. Differences between like cases had 13 of 16 signs right, but a median error of 53%, where 50% was allowed. That covers only the hosts Al, Fe, Ni, Cu, Ag, Ta and W."], "members": [{"member": "Co", "note": "Its record lists doubts.", "r²SCAN": 0.13}, {"member": "Ru"}]}]}